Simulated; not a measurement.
{"series": "Paramagnetic pairs with an interstitial O in SiGe, ordered as zinc blende (the real alloy is random), at the charge 0", "what_changes": "its partner (a small v is a vacancy)", "about": "These values are gathered from the members' own records, and the series may have further members that aren't given here. A pair of members is compared in the methods that have both. The methods disagree on it if two put it in opposite orders, each by more than any stated margin, and it's otherwise too close to tell if one is within that margin. Signs are counted likewise. A percentage is null where the mean size is within the margin. Agreement between methods doesn't show that they're right.", "quantities": [{"quantity": "the principal hyperfine coupling of ⁷³Ge, for the shell and along the axis where it's largest in HSE06, in MHz", "methods_and_checks": ["These are calculated by DFT in VASP, in HSE06, a dielectric-dependent PBE0, r²SCAN and PBEsol, all at HSE06's static structure, with no spin–orbit coupling. Even in the hybrids, a small isotropic part can be off by tens of per cent or more for that reason, as each record's tests on radicals show. Each cell has one k-point. For the same spin density a coupling goes as 1/S. Against measured couplings, HSE06's median error in size was 7% for nuclei other than transition-metal guests' own, which passed our check, and 39% for those, which missed it: d³ and d⁵ ions were too small, and the d⁷ and d⁸ ions of Co, Ni and Cu too large."], "members": [{"member": "F_i, S = 1/2", "note": "its one k-point may be rough; never the lowest charge. In PBEsol this coupling differs between the one k-point and a mesh by 24% of the larger.", "HSE06": -113.0, "DD-PBE0": -86.0, "r²SCAN": -94.2, "PBEsol": -61.9}, {"member": "H_i, S = 1/2", "note": "never the lowest charge. In PBEsol this coupling differs between the one k-point and a mesh by 18% of the larger.", "HSE06": -168.0, "DD-PBE0": -137.0, "r²SCAN": -152.0, "PBEsol": -104.0}, {"member": "P_Ge, S = 1/2", "note": "its one k-point may be rough; never the lowest charge; its spin is spread widely. In PBEsol this coupling differs between the one k-point and a mesh by 40% of the larger.", "HSE06": -12.8, "DD-PBE0": -13.4, "r²SCAN": -12.5, "PBEsol": -13.9}], "agreement": {"margin": 1.0, "all methods": {"on_each_member's_sign": {"agree": 3, "disagree": 0}, "on_each_pair's_order": {"agree": 3, "disagree": 0}}, "DD-PBE0 against HSE06": {"on_each_member's_sign": {"agree": 3, "disagree": 0}, "on_each_pair's_order": {"agree": 3, "disagree": 0}, "mean_difference": 19.1, "mean_absolute_difference_as_percent_of_the_mean_size": 19.9, "mean_absolute_difference_in_changes_between_members_as_percent_of_their_mean_size": 20.4}, "r²SCAN against HSE06": {"on_each_member's_sign": {"agree": 3, "disagree": 0}, "on_each_pair's_order": {"agree": 3, "disagree": 0}, "mean_difference": 11.7, "mean_absolute_difference_as_percent_of_the_mean_size": 11.9, "mean_absolute_difference_in_changes_between_members_as_percent_of_their_mean_size": 11.9}, "PBEsol against HSE06": {"on_each_member's_sign": {"agree": 3, "disagree": 0}, "on_each_pair's_order": {"agree": 3, "disagree": 0}, "mean_difference": 38.0, "mean_absolute_difference_as_percent_of_the_mean_size": 39.6, "mean_absolute_difference_in_changes_between_members_as_percent_of_their_mean_size": 41.9}}}, {"quantity": "the principal hyperfine coupling of ²⁹Si, for the shell and along the axis where it's largest in HSE06, in MHz", "methods_and_checks": ["These are calculated by DFT in VASP, in HSE06, a dielectric-dependent PBE0, r²SCAN and PBEsol, all at HSE06's static structure, with no spin–orbit coupling. Even in the hybrids, a small isotropic part can be off by tens of per cent or more for that reason, as each record's tests on radicals show. Each cell has one k-point. For the same spin density a coupling goes as 1/S. Against measured couplings, HSE06's median error in size was 7% for nuclei other than transition-metal guests' own, which passed our check, and 39% for those, which missed it: d³ and d⁵ ions were too small, and the d⁷ and d⁸ ions of Co, Ni and Cu too large."], "members": [{"member": "F_i, S = 1/2", "note": "its one k-point may be rough; never the lowest charge. In PBEsol this coupling differs between the one k-point and a mesh by 26% of the larger.", "HSE06": -34.0, "DD-PBE0": -28.3, "r²SCAN": -34.4, "PBEsol": -21.6}, {"member": "H_i, S = 1/2", "note": "never the lowest charge. In PBEsol this coupling differs between the one k-point and a mesh by 12% of the larger.", "HSE06": -37.8, "DD-PBE0": -34.1, "r²SCAN": -39.0, "PBEsol": -28.0}, {"member": "P_Ge, S = 1/2", "note": "its one k-point may be rough; never the lowest charge; its spin is spread widely. In PBEsol this coupling differs between the one k-point and a mesh by 13% of the larger.", "HSE06": -78.0, "DD-PBE0": -64.7, "r²SCAN": -79.2, "PBEsol": -45.8}], "agreement": {"margin": 1.0, "all methods": {"on_each_member's_sign": {"agree": 3, "disagree": 0}, "on_each_pair's_order": {"agree": 3, "disagree": 0}}, "DD-PBE0 against HSE06": {"on_each_member's_sign": {"agree": 3, "disagree": 0}, "on_each_pair's_order": {"agree": 3, "disagree": 0}, "mean_difference": 7.57, "mean_absolute_difference_as_percent_of_the_mean_size": 15.2, "mean_absolute_difference_in_changes_between_members_as_percent_of_their_mean_size": 21.8}, "r²SCAN against HSE06": {"on_each_member's_sign": {"agree": 3, "disagree": 0}, "on_each_pair's_order": {"agree": 3, "disagree": 0}, "mean_difference": -0.933, "mean_absolute_difference_as_percent_of_the_mean_size": 1.9, "mean_absolute_difference_in_changes_between_members_as_percent_of_their_mean_size": 1.8}, "PBEsol against HSE06": {"on_each_member's_sign": {"agree": 3, "disagree": 0}, "on_each_pair's_order": {"agree": 3, "disagree": 0}, "mean_difference": 18.1, "mean_absolute_difference_as_percent_of_the_mean_size": 36.3, "mean_absolute_difference_in_changes_between_members_as_percent_of_their_mean_size": 50.9}}}]}